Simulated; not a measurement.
{"reaction": "YCl3 + BH3 → YHCl2 + BH2Cl", "what": "Exchange of ligands in the gas: Cl on Y changes places with H on the B of BH3.", "about": "One reaction of two uncharged molecules in the gas. The first is a precursor for atomic layer or chemical vapour deposition, a fragment of one or the product of its earlier exchanges, and the other a co-reactant, etchant, by-product or radical that it may meet. Such reactions run where doses overlap, and are only analogues of those on a surface. The reaction was listed by rule, so the same pair may react faster in another way, and its molecules may never have been made. Each is taken as a monomer, though some, such as BH3 and many of Al's, dimerise. Formulas show which atoms are joined, and no multiple bonds.", "method": {"program": "PySCF 2.15.1, in Gaussian basis sets with density fitting. Elements beyond Kr have scalar-relativistic core potentials, and lighter ones no relativity.", "search": "The learned potential OrbMol-v2 searched each molecule's shapes, conformers and spins. It sought the path from random guesses with the bonds half made, and by drawing the free molecules together, and followed each saddle down on both sides. Isomers of one complex are taken to interconvert freely.", "structures": "The lowest few forms of each molecule and the lowest path's saddles were relaxed in ωB97X-D3(BJ), in def2-TZVP with def2-SVP on C and H. So were that path's intermediates, and the reactants' complex and the deepest one where the potential binds them by over 34 kJ/mol, in one whole spin. That functional also gave the harmonic vibrations (by finite differences), the dipoles, the Mayer bond orders and the Hirshfeld charges, whose free atoms are spherical, spin-restricted Hartree–Fock ones.", "energies": "Single points on those structures in def2-TZVPD, with no counterpoise correction. ωB97M-V is the main method, and each molecule has the spin that is lowest in it. Open shells are unrestricted, and so is a singlet saddle, pair's complex or molecule with a partly filled d shell, where ωB97X-D3(BJ) finds that lower. Those states were tested for stability only in that functional, from which the others start. The d⁰ molecules of Cr, Ru and Os were tested too, unless a doubt says otherwise, but are taken as open shells only where all four functionals prefer that by 8 kJ/mol or more, since exact exchange favours it. Other singlet molecules are restricted and untested. r²SCAN has no exact exchange, and usually puts barriers too low. Spin–orbit coupling is left out, but for the levels of free O, OH and halogen atoms, which are from separate first-order PBE0 runs in our DFT code.", "CCSD(T)": "On restricted Hartree–Fock orbitals with a frozen core, in def2-TZVPP, plus MP2's change on going to def2-QZVPP. It isn't extrapolated to a complete basis. Transition metals' outer s and p shells, and the d shells of Ga to Br and In to I, are correlated in these valence bases with no counterpoise correction, which overbinds their saddles and complexes (by up to 26 kJ/mol, or 39%, in a few tests in MP2).", "thermal_terms": "Ideal gases at 1 bar, of rigid rotors with unscaled harmonic vibrations, each in one conformer. The entropy of modes under about 100 cm⁻¹ is damped by Grimme's formula. All the methods share these terms.", "rates": "Transition-state theory from the free reactants over each saddle, with Eckart's tunnelling. That is in series with their meeting, as hard spheres 5 Å across, and with the products' parting, by detailed balance with such a meeting (or for a single product, with its falling apart at kT/h). They're forward rates, in the limit of high pressure, with any complex in a steady state. An error of 10 kJ/mol changes one eightfold at 300 °C. The shared entropies' error can be tenfold too, and isn't in the spread."}, "known_errors": ["Against measurements on small molecules, ωB97M-V missed three of our five marks. Its reaction enthalpies are off by 7 kJ/mol on average (8%) in 27 cases with no transition metal, which passed, and by 20 (24%) in 14 with one, which missed. Its 16 rates of abstraction are off threefold on average, which passed. Its 12 other rates are off twentyfold, and their changes between like cases by 106%, which missed. The worst are its only two of transition metals: Ti(NMe2)4 with NH3 is ten million times too slow, for no known reason, and Fe(CO)4 with H2, which changes spin, 20,000 times too fast. Its 20 activation energies are off by 7 kJ/mol (42%), which missed. In that order CCSD(T), which lacks that Ti case, is off by 6%, 16%, elevenfold, eightfold and 21%. Four more cases have no calculated rate. Nearly all the rates are of silanes and germanes, and none is of Mo, W, Ru, Rh or Ir, nor of an exchange between centres, a silylation, an addition to an oxo or a transfer of O.", "In 47 random cases with a rate, most of them small, a separate search from other random starts gave one over ten times higher in 1 (2%), by 300,000 times, and over ten times lower in 2.", "DFT refines only the potential's lowest saddle for a stage, unless that fails. "], "molecules": {"YCl3": {"spin": "singlet", "reacting_bonds": ["Y–Cl 2.43 Å, order 1.02"], "charges_e": ["Y +0.87"], "dipole_D": 0.06, "symmetry_number": 6}, "BH3": {"spin": "singlet", "reacting_bonds": ["B–H 1.20 Å, order 0.98"], "charges_e": ["B +0.18"], "dipole_D": 0.0, "symmetry_number": 6}, "YHCl2": {"spin": "singlet", "reacting_bonds": ["Y–H 1.97 Å, order 0.95"], "charges_e": ["Y +0.86"], "dipole_D": 0.45, "symmetry_number": 2}, "BH2Cl": {"spin": "singlet", "reacting_bonds": ["B–Cl 1.74 Å, order 1.32"], "charges_e": ["B +0.17"], "dipole_D": 0.64, "symmetry_number": 2}}, "reaction_enthalpy_at_298_K_kJ_mol": {"ωB97M-V": 129.2, "PW6B95-D3(BJ)": 131.5, "PBE0-D3(BJ)": 129.5, "r²SCAN-D4": 134.1, "CCSD(T)": 136.4, "range": "7.2 kJ/mol, 5% of their mean size", "signs": "agree"}, "of_which_zero_point_kJ_mol": -4.1, "reaction_entropy_at_298_K_J_mol_K": 27.1, "ωB97M-V_reaction_free_energy_at_1_bar_kJ_mol": {"100 °C": 118.8, "200 °C": 115.5, "300 °C": 112.1, "400 °C": 108.7}, "paths": [{"whole_spin": "singlet", "tries": 64, "path": "The lowest found. A lower one may exist.", "stages": [{"no_barrier": "On the potential the free reactants can fall together into an intermediate with both the old and the new bonds with no barrier. ωB97X-D3(BJ) single points at 25 places on that approach, from +1 to -139 kJ/mol over those molecules in their lowest spins, show none over 4 kJ/mol, though one between two of them wouldn't show, and that functional and basis tend to bind more than ωB97M-V does."}, {"no_barrier": "On the potential the free products can fall together into an intermediate with both the old and the new bonds with no barrier. ωB97X-D3(BJ) single points at 26 places on that approach, from +1 to -290 kJ/mol over those molecules in their lowest spins, show none over 4 kJ/mol, though one between two of them wouldn't show, and that functional and basis tend to bind more than ωB97M-V does."}], "lowest_complexes_found": [{"what": "an intermediate with both the old and the new bonds", "enthalpy_over_the_free_reactants_at_298_K_kJ_mol": {"ωB97M-V": -116.3, "PW6B95-D3(BJ)": -125.6, "PBE0-D3(BJ)": -130.1, "r²SCAN-D4": -126.4, "range": "13.8 kJ/mol, 11% of their mean size", "signs": "agree"}, "entropy_at_298_K_J_mol_K": -142.2, "parting": ["Y–Cl 2.58 Å, order 0.57", "B–H 1.23 Å, order 0.79"], "forming": ["Y–H 2.32 Å, order 0.18", "B–Cl 1.98 Å, order 0.72"], "other_bonds_between_the_two": ["Y–B 2.53 Å, order 0.28", "Y–H 2.32 Å, order 0.18"], "charge_on_the_first_reactants_atoms_e": 0.15}]}], "rates": {"no_saddle": "The methods enter only by the reaction's free energy, so their agreement says nothing of the rate's error.", "°C": [100, 200, 300, 400], "log10_rate_constant_cm3_per_molecule_and_s": {"ωB97M-V": [-26.1, -22.1, -19.6, -17.7], "PW6B95-D3(BJ)": [-26.4, -22.4, -19.8, -17.9], "PBE0-D3(BJ)": [-26.1, -22.2, -19.6, -17.8], "r²SCAN-D4": [-26.7, -22.7, -20.0, -18.1], "CCSD(T)": [-27.1, -22.9, -20.2, -18.3], "range": [1.0, 0.8, 0.6, 0.6]}, "ωB97M-V_log10_chance_per_collision": [-16.9, -13.0, -10.4, -8.7], "ωB97M-V_limited_at_300_°C_by": "the products' parting, so this is only a ceiling, and the need to line up can make the real rate far lower"}, "doubts": ["Some of these results are doubtful; see the notes after them."], "notes_on_the_results": {"doubts": ["At 100 °C and 1 bar a complex's free energy in ωB97M-V is 63 kJ/mol under both the free reactants' and the products'. So once collisions have cooled it the pair can be held there, and the products may come far more slowly than this rate, which counts only free reactants."]}, "run_times": ["search over shapes, conformers and spins, with the learned potential OrbMol-v2, 4 runs (4 atoms): 12 to 13 s each on 4 vCPUs (AMD EPYC).", "ωB97X-D3(BJ) relaxations and vibrations, and single points in four functionals, in PySCF (4 atoms): 78 s on 8 vCPUs (AMD EPYC).", "ωB97X-D3(BJ) relaxations and vibrations, and single points in four functionals, in PySCF, 3 runs (4 atoms): 14 to 66 s each on 4 vCPUs (AMD EPYC).", "search for a reaction's path, with the learned potential OrbMol-v2 (8 atoms): 135 s on 16 vCPUs (AMD EPYC).", "ωB97X-D3(BJ) single points along a path, in PySCF, 2 runs (8 atoms): 138 s each on 8 vCPUs (AMD EPYC).", "ωB97X-D3(BJ) relaxation of a complex, its vibrations, and single points in four functionals, in PySCF (8 atoms): 311 s on 8 vCPUs (Intel Xeon).", "CCSD(T) in a triple-zeta basis, and MP2 in that and a quadruple-zeta one, in PySCF (4 atoms): 117 s on 8 vCPUs (AMD EPYC).", "CCSD(T) in a triple-zeta basis, and MP2 in that and a quadruple-zeta one, in PySCF, 3 runs (4 atoms): 5 to 62 s each on 4 vCPUs (AMD EPYC)."]}